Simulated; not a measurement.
{"material": "P4mm BaTiO₃(210) on I-42d AgGaTe₂(110)", "family": "junctions of semiconductors and insulators", "design": {"substrate": "AgGaTe2", "film": "BaTiO3", "fit": 1}, "method": "One abrupt interface between two stoichiometric slabs in vacuum, at 0 K, with the film strained to the substrate. The bulk runs that line the slabs up are on that build too, but HSE06's edges are from an earlier one, and keep the places that they have there against the middle of r²SCAN+rVV10's gap. Indices are on the axes of each space group's standard setting. Each crystal was relaxed beforehand in r²SCAN+rVV10 in VASP. The learned potential PET-MAD ranked its faces and endings, and with D3 chose the arrangement, and but for magnetic metals and some other magnets set the film's thinning and inner displacements and each slab's far face, which DFT at first holds as they are. On earlier builds of our DFT code (PAW, 480 eV, dipole correction), r²SCAN+rVV10 first relaxed up to 6 Å on each side of the interface, and the same atoms of each slab alone, for up to three pairs of endings. The reported pair is the one that then had the highest work of separation less the cost of its two cuts, which is the potential's less what the bare slabs gain in DFT. Our DFT code's own optimiser moved every atom of the film, in the joined cell and alone, and the substrate's outer layers in the joined cell. The bare substrate stayed as it was. Band edges are those of the unstrained bulk crystals in HSE06, plus any spin–orbit shift, lined up by the atoms' potentials in each slab's middle, and followed to the interface along any field there. The spin–orbit shifts of AgGaTe₂ and BaTiO₃ are from r²SCAN in VASP.", "check_against_measurements": {"summary": "The valence offsets were compared with published measurements on 103 pairs, whatever face was measured, and the conduction offsets on 40, many of them derived from measured gaps. They were 0.91 and 0.93 eV off (root mean square). Half of the valence offsets were within 0.38 eV, but 19 missed by over 1 eV, and the worst by 3.9 eV. Sorted afterwards, those with a face that is said to be made neutral by a partly filled plane, or with a warning of a field, did no better than predicting no change, and those with a gap of over 6 eV were about 1.2 eV off. The work and the dipole are unchecked. About a fifth of the library was added after this comparison: most of its magnets, ordered alloys and semimetals, every crystal of over 24 atoms, and those with Pr, Nd or a noble gas.", "properties": {"valence offset": {"bar": "missed, with a mean error in a change of 0.92 eV, against a bar of 0.35 and 1.76 for predicting no change", "least_change_taken_as_resolved": "0.95 eV"}, "conduction offset": {"bar": "missed, with a mean error in a change of 0.70 eV, against a bar of 0.35 and 1.42 for predicting no change", "least_change_taken_as_resolved": "0.95 eV"}}}, "known_limit": "Our DFT code often warns that a k-mesh, which is shifted off Γ, lacks the crystal's symmetry. For 107 bulk crystals with that warning, the HSE06 gaps were within 0.1 eV of VASP's. Its effect on the slabs is untested.", "warnings": ["Nothing tests how far the two crystals would react in time, or whether this interface could be grown. Other faces, endings or oxygen contents can give very different values."], "caution": "Some of these results are doubtful; see the notes after them.", "substrate": {"formula": "AgGaTe2", "space_group": "I-42d", "lattice_lengths_A": [6.32, 6.32, 12.068], "face": "(110)", "cells_in_the_ending": 1, "outer_planes_before_relaxing": "AgGaTe₂, AgGaTe₂ at 2.3 Å", "on_the_relaxed_bare_face": "each element's outermost atom lies at a depth of 0.0 Å for Te, 1.2 Å for Ga and 1.2 Å for Ag", "hse06_gap_eV": 1.06, "r2scan_rvv10_gap_without_spin_orbit_coupling_eV": 0.78, "spin_orbit_coupling_included": true, "bare_ionisation_energy_eV": 5.2, "bare_electron_affinity_eV": 4.14}, "film": {"formula": "BaTiO3", "space_group": "P4mm", "lattice_lengths_A": [3.976, 3.976, 4.038], "face": "(210)", "cells_in_the_ending": 1, "outer_planes_before_relaxing": "TiO₂, BaO at 0.9 Å, TiO₂ at 1.8 Å, BaO at 2.7 Å", "on_the_relaxed_bare_face": "each element's outermost atom lies at a depth of 0.0 Å for O, 0.4 Å for Ti and 1.1 Å for Ba", "note": "The lattice lengths are the unstrained crystal's, and the bare levels the strained film's.", "hse06_gap_eV": 3.28, "r2scan_rvv10_gap_without_spin_orbit_coupling_eV": 2.21, "spin_orbit_coupling_included": true, "bare_ionisation_energy_eV": 6.37, "bare_electron_affinity_eV": 3.09}, "fit": "3 cells of BaTiO₃(210) on 2 of AgGaTe₂(110), with [1-20] along [1-10], in 107.9 Å² and 245 atoms; the film is strained by +0.5% and −0.4% in the plane, and started at +0.5% along its normal", "values": {"valence_offset_eV": -2.32, "conduction_offset_eV": -0.09, "work_of_separation_J_per_m2": 0.8, "shortest_distance_across_A": 1.85, "interface_dipole_eV": -1.14, "alignment": "between types I and II, as the two conduction edges are nearly level"}, "standard_errors": {}, "definitions": {"valence_offset_eV": "The film's valence edge less the substrate's.", "conduction_offset_eV": "The film's conduction edge less the substrate's.", "work_of_separation_J_per_m2": "The energy to part the interface into two relaxed slabs, with the film still strained.", "shortest_distance_across_A": "The shortest distance between an atom of the substrate and one of the film.", "interface_dipole_eV": "How far joining raises the film's levels against the substrate's, from where a common vacuum level puts them."}, "search": ["the learned potential PET-MAD, with D3's dispersion, relaxed 64 placings of 2 pairs of endings, and has a work of separation of 0.82 J/m² for this one", "AgGaTe₂ ends, before relaxing and in one cell of its face, in AgGaTe₂, AgGaTe₂ at 2.3 Å", "BaTiO₃ ends, before relaxing and in one cell of its face, in TiO₂, BaO at 0.9 Å, TiO₂ at 1.8 Å, BaO at 2.7 Å"], "other_endings": ["ranked 0.05 J/m² behind, while the films were nearly rigid, was the pair with BaTiO₃ ending in BaO, TiO₂ at 0.9 Å, BaO at 1.8 Å, TiO₂ at 2.7 Å", "only the first pair of endings had its film freed, so the others' values aren't given"], "bonding": "shortest distance across 1.85 Å (O–Ga, the film's atom first); contacts within 1.17 times their covalent radii and 0.7 Å of both atoms' shortest: O–Ga 1.9 per nm² at 1.85–1.87 Å, Ti–Te 2.8 per nm² at 2.96–3.34 Å, Ti–Ag 0.9 per nm² at 3.21 Å, Ba–Te 2.8 per nm² at 3.48–3.92 Å, Ba–Ag 0.9 per nm² at 3.77 Å", "structure": {"cell_A": [[5.319, 7.182, 0.0], [-9.698, 7.182, 0.0], [0.0, 0.0, 56.0]], "symbols": "Te Ag Ga Te Te Ag Ga Te Te Ag Ga Te Te Ag Ga Te Te Ag Ga Te Te Ag Ga Te Te Ag Ga Te Te Ag Ga Te Te Ag Ga Te Te Ag Ga Te Te Ag Ga Te Te Ag Ga Te Te Ag Ga Te Te Ag Ga Te Te Ag Ga Te Te Ag Ga Te Te Ag Ga Te Te Ag Ga Te Te Ag Ga Te Te Ag Ga Te Ba O Ti O O Ba O Ti O O Ba O Ti O O Ba O Ti O O Ba O Ti O O Ba O Ti O O Ba O Ti O O Ba O Ti O O Ba O Ti O O Ba O Ti O O Ba O Ti O O Ba O Ti O O Ba O Ti O O Ba O Ti O O Ba O Ti O O Ba O Ti O O Ba O Ti O O Ba O Ti O O Ba O Ti O O Ba O Ti O O Ba O Ti O O Ba O Ti O O Ba O Ti O O Ba O Ti O O Ba O Ti O O Ba O Ti O O Ba O Ti O O Ba O Ti O O Ba O Ti O O Ba O Ti O O Ba O Ti O O Ba O Ti O O Ba O Ti O O", "substrate_atoms": 80, "positions_from_the_learned_potential_A": [[-1.16, 6.2, 7.22], [-6.53, 7.34, 8.44], [-1.44, 3.99, 8.37], [-5.92, 10.04, 7.83], [0.12, 2.63, 9.94], [-4.15, 14.11, 9.77], [2.58, 3.6, 10.03], [2.8, 6.22, 10.14], [-5.87, 9.81, 12.16], [-1.09, 3.59, 12.24], [-5.94, 7.18, 12.24], [-0.93, 6.35, 12.32], [2.82, 6.35, 14.4], [2.66, 3.59, 14.48], [-0.0, 0.0, 14.48], [0.07, 2.63, 14.56], [-1.02, 6.22, 16.63], [-5.94, 7.18, 16.71], [-1.09, 3.59, 16.71], [-5.78, 9.94, 16.79], [0.16, 2.76, 18.87], [-0.0, 0.0, 18.94], [2.66, 3.59, 18.94], [2.73, 6.22, 19.02], [-5.87, 9.81, 21.1], [-1.09, 3.59, 21.18], [-5.94, 7.18, 21.18], [-0.93, 6.35, 21.26], [2.83, 6.35, 23.33], [2.54, 3.6, 23.35], [-9.67, 7.17, 23.44], [-0.02, 2.62, 23.54], [-0.88, 6.28, 25.46], [1.69, 7.54, 25.5], [-1.1, 3.66, 25.73], [-5.73, 9.86, 25.53], [0.21, 2.73, 27.83], [4.59, 7.27, 27.41], [2.69, 3.64, 27.55], [2.14, 6.13, 27.89], [-3.35, 13.38, 7.22], [0.98, 7.34, 8.44], [-3.63, 11.17, 8.37], [-3.73, 2.85, 7.83], [-2.06, 9.81, 9.94], [-1.96, 6.93, 9.77], [0.39, 10.78, 10.03], [-4.71, 6.22, 10.14], [1.64, 9.81, 12.16], [-3.28, 10.77, 12.24], [1.56, 7.18, 12.24], [-8.44, 6.35, 12.32], [-4.68, 6.35, 14.4], [-4.85, 3.59, 14.48], [-2.19, 7.18, 14.48], [-2.12, 9.81, 14.56], [-3.21, 13.4, 16.63], [1.56, 7.18, 16.71], [-3.28, 10.77, 16.71], [-3.59, 2.76, 16.79], [-2.02, 9.94, 18.87], [-2.19, 7.18, 18.94], [-4.85, 3.59, 18.94], [-4.78, 6.22, 19.02], [1.64, 9.81, 21.1], [-3.28, 10.77, 21.18], [1.56, 7.18, 21.18], [-8.44, 6.35, 21.26], [-4.65, 6.24, 23.29], [0.61, 10.59, 23.62], [-2.21, 7.19, 23.39], [-2.05, 9.82, 23.44], [-3.2, 13.45, 25.64], [-5.74, 7.04, 25.67], [-3.28, 10.81, 25.55], [-3.6, 3.0, 26.16], [-2.04, 9.81, 27.64], [-2.8, 7.08, 27.16], [-5.16, 3.91, 28.28], [-5.14, 6.46, 28.25], [0.77, 8.17, 48.66], [-3.41, 5.87, 48.78], [-2.61, 7.06, 47.82], [-3.95, 8.5, 48.02], [0.12, 10.63, 47.94], [-2.52, 3.79, 47.34], [-1.36, 8.63, 47.18], [-0.41, 10.05, 46.21], [-1.94, 11.2, 46.19], [-3.0, 6.43, 46.16], [-0.36, 6.69, 45.25], [-4.58, 4.28, 45.32], [-3.72, 5.67, 44.4], [-5.13, 6.86, 44.43], [-0.88, 9.28, 44.41], [1.72, 9.52, 43.51], [-2.46, 7.15, 43.51], [-1.58, 8.54, 42.59], [-2.99, 9.74, 42.63], [-4.06, 4.99, 42.66], [-1.47, 5.21, 41.72], [-0.33, 10.03, 41.73], [-4.77, 4.23, 40.81], [-6.18, 5.43, 40.84], [-1.93, 7.86, 40.87], [0.65, 8.08, 39.93], [-3.52, 5.72, 39.94], [-2.65, 7.11, 39.02], [-4.05, 8.31, 39.06], [0.19, 10.73, 39.09], [-2.54, 3.77, 38.15], [-1.39, 8.59, 38.15], [-0.52, 9.98, 37.23], [-1.92, 11.18, 37.27], [-3.0, 6.42, 37.3], [-0.41, 6.64, 36.36], [-4.58, 4.28, 36.36], [-3.71, 5.67, 35.44], [-5.11, 6.87, 35.48], [-0.87, 9.3, 35.51], [1.74, 9.56, 34.54], [-2.44, 7.16, 34.52], [-1.52, 8.59, 33.68], [-2.97, 9.7, 33.62], [-4.07, 4.98, 33.75], [-1.46, 5.16, 32.89], [-0.35, 9.97, 32.74], [-4.73, 4.21, 31.83], [-6.15, 5.37, 31.94], [-1.88, 7.81, 31.8], [0.77, 8.13, 30.87], [-3.53, 5.7, 31.16], [-2.68, 6.98, 30.35], [-3.91, 8.44, 30.22], [0.23, 10.65, 30.1], [-2.46, 10.57, 48.66], [-6.64, 8.27, 48.78], [-5.84, 9.46, 47.82], [2.51, 3.71, 48.02], [-3.11, 13.02, 47.94], [-5.75, 6.18, 47.34], [-4.59, 11.02, 47.18], [-3.64, 12.45, 46.21], [4.53, 6.41, 46.19], [-6.23, 8.83, 46.16], [-3.6, 9.08, 45.25], [-7.81, 6.67, 45.32], [-6.95, 8.07, 44.4], [1.34, 2.07, 44.43], [-4.11, 11.67, 44.41], [-1.52, 11.91, 43.51], [-5.69, 9.55, 43.51], [-4.82, 10.94, 42.59], [3.48, 4.96, 42.63], [-7.29, 7.38, 42.66], [-4.71, 7.6, 41.72], [-3.56, 12.42, 41.73], [-8.01, 6.63, 40.81], [0.29, 0.65, 40.84], [-5.17, 10.25, 40.87], [-2.58, 10.48, 39.93], [-6.75, 8.11, 39.94], [-5.88, 9.5, 39.02], [2.42, 3.52, 39.06], [-3.04, 13.13, 39.09], [-5.77, 6.17, 38.15], [-4.63, 10.98, 38.15], [-3.75, 12.37, 37.23], [4.54, 6.39, 37.27], [-6.23, 8.82, 37.3], [-3.64, 9.04, 36.36], [-7.82, 6.68, 36.36], [-6.94, 8.06, 35.44], [1.35, 2.08, 35.48], [-4.1, 11.69, 35.51], [-1.52, 11.94, 34.55], [-5.67, 9.58, 34.53], [-4.78, 11.06, 33.69], [3.43, 4.96, 33.63], [-7.29, 7.4, 33.75], [-4.73, 7.55, 32.92], [-3.61, 12.36, 32.84], [-8.02, 6.7, 31.71], [0.22, 0.66, 31.95], [-5.22, 10.29, 31.81], [-2.49, 10.62, 30.98], [-6.8, 8.12, 31.07], [-5.58, 9.21, 30.35], [-6.15, 10.41, 29.14], [-3.16, 13.04, 30.27], [4.0, 5.78, 48.66], [-0.17, 3.48, 48.78], [0.62, 4.67, 47.82], [-0.72, 6.1, 48.02], [3.35, 8.24, 47.94], [0.71, 1.39, 47.34], [1.87, 6.23, 47.18], [2.83, 7.66, 46.21], [1.3, 8.81, 46.19], [0.23, 4.04, 46.16], [2.87, 4.3, 45.25], [-1.35, 1.88, 45.32], [-0.48, 3.28, 44.4], [-1.9, 4.46, 44.43], [2.36, 6.89, 44.41], [4.95, 7.12, 43.51], [0.78, 4.76, 43.51], [1.65, 6.15, 42.59], [0.25, 7.35, 42.63], [-0.83, 2.59, 42.66], [1.76, 2.81, 41.72], [2.9, 7.63, 41.73], [-1.54, 1.84, 40.81], [-2.94, 3.04, 40.84], [1.3, 5.47, 40.87], [3.89, 5.69, 39.93], [-0.29, 3.32, 39.94], [0.59, 4.71, 39.02], [-0.82, 5.91, 39.06], [3.43, 8.34, 39.09], [0.69, 1.38, 38.15], [1.84, 6.2, 38.15], [2.71, 7.59, 37.23], [1.31, 8.79, 37.27], [0.23, 4.03, 37.3], [2.82, 4.25, 36.36], [-1.35, 1.89, 36.36], [-0.48, 3.28, 35.44], [-1.88, 4.48, 35.48], [2.36, 6.9, 35.51], [5.0, 7.17, 34.53], [0.8, 4.78, 34.48], [1.78, 6.3, 33.79], [0.25, 7.33, 33.63], [-0.82, 2.61, 33.76], [1.72, 2.83, 32.78], [2.83, 7.52, 32.8], [-1.52, 1.86, 31.69], [-3.02, 3.0, 31.99], [1.26, 5.4, 31.33], [3.96, 5.75, 30.82], [-0.43, 3.38, 30.99], [0.2, 4.76, 30.04], [-1.06, 6.06, 29.82], [3.31, 8.27, 30.25]], "relaxed_positions_A": [[-1.16, 6.2, 7.22], [-6.53, 7.34, 8.44], [-1.44, 3.99, 8.37], [-5.92, 10.04, 7.83], [0.12, 2.63, 9.94], [-4.15, 14.11, 9.77], [2.58, 3.6, 10.03], [2.8, 6.22, 10.14], [-5.87, 9.81, 12.16], [-1.09, 3.59, 12.24], [-5.94, 7.18, 12.24], [-0.93, 6.35, 12.32], [2.82, 6.35, 14.4], [2.66, 3.59, 14.48], [0.0, 0.0, 14.48], [0.07, 2.63, 14.56], [-1.02, 6.22, 16.63], [-5.94, 7.18, 16.71], [-1.09, 3.59, 16.71], [-5.78, 9.94, 16.79], [0.16, 2.76, 18.87], [0.0, 0.0, 18.94], [2.66, 3.59, 18.94], [2.73, 6.22, 19.02], [-5.87, 9.81, 21.1], [-1.09, 3.59, 21.18], [-5.94, 7.18, 21.18], [-0.93, 6.35, 21.26], [2.82, 6.36, 23.34], [2.51, 3.62, 23.33], [-9.68, 7.16, 23.43], [-0.03, 2.61, 23.55], [-0.93, 6.25, 25.48], [1.59, 7.54, 25.47], [-1.1, 3.63, 25.76], [-5.71, 9.85, 25.49], [0.27, 2.7, 27.84], [4.67, 7.26, 27.43], [2.74, 3.65, 27.52], [2.21, 6.14, 27.84], [-3.35, 13.38, 7.22], [0.98, 7.34, 8.44], [-3.63, 11.17, 8.37], [-3.73, 2.85, 7.83], [-2.06, 9.81, 9.94], [-1.96, 6.93, 9.77], [0.39, 10.78, 10.03], [-4.71, 6.22, 10.14], [1.64, 9.81, 12.16], [-3.28, 10.77, 12.24], [1.56, 7.18, 12.24], [-8.44, 6.35, 12.32], [-4.68, 6.35, 14.4], [-4.85, 3.59, 14.48], [-2.19, 7.18, 14.48], [-2.12, 9.81, 14.56], [-3.21, 13.4, 16.63], [1.56, 7.18, 16.71], [-3.28, 10.77, 16.71], [-3.59, 2.76, 16.79], [-2.02, 9.94, 18.87], [-2.19, 7.18, 18.94], [-4.85, 3.59, 18.94], [-4.78, 6.22, 19.02], [1.64, 9.81, 21.1], [-3.28, 10.77, 21.18], [1.56, 7.18, 21.18], [-8.44, 6.35, 21.26], [-4.66, 6.23, 23.28], [0.63, 10.58, 23.65], [-2.22, 7.17, 23.39], [-2.03, 9.8, 23.43], [-3.19, 13.42, 25.61], [-5.78, 7.05, 25.62], [-3.26, 10.78, 25.54], [-3.61, 2.98, 26.19], [-2.05, 9.78, 27.65], [-2.87, 7.08, 27.14], [-5.16, 3.92, 28.29], [-5.21, 6.46, 28.22], [0.75, 8.2, 48.64], [-3.38, 5.98, 48.8], [-2.57, 7.12, 47.79], [-3.96, 8.57, 47.96], [0.12, 10.7, 47.92], [-2.49, 3.86, 47.33], [-1.36, 8.7, 47.17], [-0.37, 10.14, 46.22], [-1.94, 11.26, 46.18], [-3.0, 6.47, 46.14], [-0.35, 6.75, 45.24], [-4.58, 4.33, 45.3], [-3.7, 5.76, 44.37], [-5.12, 6.91, 44.42], [-0.9, 9.32, 44.37], [1.72, 9.57, 43.52], [-2.48, 7.19, 43.49], [-1.54, 8.63, 42.63], [-3.0, 9.79, 42.6], [-4.07, 5.03, 42.63], [-1.45, 5.29, 41.71], [-0.33, 10.09, 41.7], [-4.75, 4.32, 40.84], [-6.18, 5.48, 40.83], [-1.93, 7.92, 40.83], [0.66, 8.13, 39.96], [-3.53, 5.77, 39.94], [-2.61, 7.18, 39.05], [-4.05, 8.36, 39.06], [0.18, 10.78, 39.04], [-2.5, 3.85, 38.15], [-1.38, 8.65, 38.13], [-0.47, 10.09, 37.32], [-1.92, 11.21, 37.24], [-2.98, 6.49, 37.3], [-0.39, 6.7, 36.39], [-4.59, 4.31, 36.39], [-3.67, 5.7, 35.49], [-5.12, 6.92, 35.52], [-0.88, 9.32, 35.41], [1.76, 9.59, 34.56], [-2.45, 7.2, 34.53], [-1.5, 8.66, 33.76], [-3.01, 9.74, 33.62], [-4.06, 5.02, 33.78], [-1.46, 5.21, 32.9], [-0.36, 10.0, 32.73], [-4.73, 4.23, 31.83], [-6.16, 5.4, 31.96], [-1.88, 7.82, 31.75], [0.75, 8.13, 30.88], [-3.53, 5.72, 31.17], [-2.69, 7.0, 30.34], [-3.93, 8.46, 30.22], [0.23, 10.67, 30.1], [-2.49, 10.6, 48.64], [-6.61, 8.38, 48.81], [-5.8, 9.52, 47.79], [2.5, 3.79, 47.96], [-3.11, 13.1, 47.93], [-5.72, 6.26, 47.33], [-4.6, 11.09, 47.18], [-3.6, 12.54, 46.21], [4.52, 6.48, 46.18], [-6.23, 8.87, 46.15], [-3.59, 9.14, 45.24], [-7.82, 6.72, 45.31], [-6.93, 8.16, 44.36], [1.34, 2.12, 44.42], [-4.12, 11.72, 44.39], [-1.51, 11.97, 43.51], [-5.71, 9.58, 43.5], [-4.77, 11.03, 42.62], [3.47, 5.01, 42.6], [-7.3, 7.43, 42.65], [-4.69, 7.68, 41.71], [-3.56, 12.48, 41.71], [-7.98, 6.72, 40.81], [0.28, 0.7, 40.83], [-5.16, 10.31, 40.85], [-2.58, 10.54, 39.94], [-6.76, 8.16, 39.95], [-5.83, 9.6, 39.02], [2.41, 3.58, 39.06], [-3.05, 13.18, 39.06], [-5.75, 6.26, 38.14], [-4.63, 11.04, 38.15], [-3.7, 12.52, 37.26], [4.53, 6.44, 37.25], [-6.23, 8.88, 37.32], [-3.63, 9.11, 36.37], [-7.85, 6.69, 36.4], [-6.88, 8.19, 35.41], [1.33, 2.15, 35.51], [-4.15, 11.71, 35.45], [-1.5, 11.99, 34.56], [-5.72, 9.56, 34.57], [-4.74, 11.13, 33.71], [3.41, 4.97, 33.63], [-7.3, 7.44, 33.79], [-4.71, 7.58, 32.93], [-3.63, 12.39, 32.84], [-8.01, 6.74, 31.7], [0.21, 0.69, 31.95], [-5.24, 10.32, 31.8], [-2.49, 10.64, 31.0], [-6.82, 8.16, 31.08], [-5.58, 9.24, 30.36], [-6.11, 10.43, 29.12], [-3.16, 13.08, 30.28], [3.98, 5.81, 48.64], [-0.15, 3.59, 48.8], [0.67, 4.73, 47.79], [-0.73, 6.18, 47.96], [3.35, 8.31, 47.92], [0.75, 1.47, 47.33], [1.87, 6.31, 47.17], [2.86, 7.74, 46.22], [1.29, 8.87, 46.18], [0.23, 4.08, 46.14], [2.89, 4.35, 45.24], [-1.35, 1.94, 45.3], [-0.47, 3.36, 44.37], [-1.89, 4.51, 44.42], [2.34, 6.93, 44.38], [4.96, 7.18, 43.51], [0.76, 4.8, 43.49], [1.69, 6.23, 42.63], [0.23, 7.4, 42.6], [-0.84, 2.63, 42.63], [1.79, 2.89, 41.7], [2.91, 7.7, 41.7], [-1.51, 1.94, 40.86], [-2.95, 3.09, 40.83], [1.31, 5.53, 40.85], [3.9, 5.74, 39.95], [-0.29, 3.38, 39.94], [0.63, 4.79, 39.04], [-0.82, 5.98, 39.06], [3.42, 8.39, 39.05], [0.74, 1.46, 38.14], [1.85, 6.27, 38.15], [2.78, 7.73, 37.36], [1.31, 8.84, 37.26], [0.26, 4.11, 37.31], [2.85, 4.31, 36.38], [-1.36, 1.93, 36.39], [-0.42, 3.34, 35.45], [-1.89, 4.55, 35.52], [2.34, 6.95, 35.47], [5.0, 7.23, 34.54], [0.78, 4.79, 34.51], [1.8, 6.34, 33.83], [0.23, 7.34, 33.6], [-0.82, 2.66, 33.8], [1.71, 2.89, 32.75], [2.83, 7.55, 32.79], [-1.54, 1.88, 31.69], [-3.03, 3.03, 32.01], [1.27, 5.37, 31.22], [3.96, 5.77, 30.82], [-0.46, 3.41, 30.99], [0.16, 4.74, 29.98], [-1.07, 6.08, 29.78], [3.29, 8.29, 30.25]], "largest_force_eV_per_A": 0.06}, "notes_on_the_results": {"warnings": ["The joined cell has rearranged, moving an atom of O in BaTiO₃ by 1.6 Å, and another search could end elsewhere.", "The film is thin, and has vacuum above it, so one under an electrode could keep more polarisation. Where the cell is wide enough, it may have lost its field by splitting into columns that are polarised in opposite directions, in a pattern that depends on the cell and can differ between the joined cell and the film alone. The comparison with measurements had nearly rigid films, and doesn't test a freed one.", "The pairs of endings were ranked with nearly rigid films, and another could come first if its film were freed too. The standard errors don't allow for that, or for a tie."]}, "run_times": ["structure search with the learned potential PET-MAD and D3 (245 atoms): 775 s on 16 vCPUs (AMD EPYC).", "r²SCAN+rVV10 potentials and edges of a bulk crystal in our DFT code, 2 runs (5 to 8 atoms): 7 to 8 s each on 16 vCPUs (AMD EPYC, Intel Xeon).", "HSE06 band edges of a bulk crystal in our DFT code, 2 runs (5 to 8 atoms): 13 to 14 s each on 16 vCPUs (AMD EPYC, Intel Xeon).", "r²SCAN+rVV10 relaxation of a slab in our DFT code, 5 runs (80 to 245 atoms): 116 to 1,852 s each on 16 vCPUs (AMD EPYC).", "r²SCAN+rVV10 single point of a slab in our DFT code, 2 runs (245 atoms): 492 to 493 s each on 60 vCPUs (AMD EPYC).", "r²SCAN+rVV10 single point of a slab in our DFT code, 3 runs (80 to 165 atoms): 98 to 202 s each on 16 vCPUs (AMD EPYC).", "r²SCAN+rVV10 single point of a slab in our DFT code, 2 runs (245 atoms): 383 to 603 s each on 32 vCPUs (AMD EPYC, Intel Xeon).", "r²SCAN+rVV10 single point of a slab in our DFT code, 3 runs (80 to 165 atoms): 121 to 194 s each on 16 vCPUs (AMD EPYC, Intel Xeon).", "potentials and band edges of a bulk crystal in our DFT code, in r²SCAN+rVV10, 2 runs (5 to 8 atoms): 7 to 9 s each on 16 vCPUs (AMD EPYC).", "r²SCAN+rVV10 relaxation of a slab in our DFT code, by its own optimiser, 2 runs (165 to 245 atoms): 257 to 656 s each on 32 vCPUs (Intel Xeon).", "HSE06 band edges of AgGaTe₂, at listed points and over the zone, in our DFT code (8 atoms): 16 s on 16 vCPUs (AMD EPYC).", "HSE06 band edges of BaTiO₃, at listed points and over the zone, in our DFT code (5 atoms): 11 s on 16 vCPUs (AMD EPYC)."]}